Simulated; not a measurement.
{"series": "Local modes of Al on a site of Zn paired with another defect, in zinc-blende ZnS", "what_changes": "the partner, with the pair's charge", "about": "These values are gathered from the members' own records, and the series may have further members that aren't given here. A pair of members is compared in the methods that have both. The methods disagree on it if two put it in opposite orders, each by more than any stated margin, and it's otherwise too close to tell if one is within that margin. Signs are counted likewise. A percentage is null where the mean size is within the margin. Agreement between methods doesn't show that they're right.", "quantities": [{"quantity": "the harmonic wavenumber of the highest local vibrational mode of the defect's light atoms and their neighbours, in cm⁻¹", "methods_and_checks": ["Plane-wave PAW DFT in VASP, by finite displacements, in cells of 64 to 224 sites. Each method relaxes the defect itself, on one fixed lattice. A mode counts as local only outside the host's phonon bands, so a defect with none may still vibrate faster than one whose mode lies in a gap between them. Another method's value is for the mode that is highest in r²SCAN, though it may not be that method's own highest. It's r²SCAN's value times their ratio, which may be from a smaller cell or fewer k-points. A small v is a vacancy. For modes of heavier atoms, r²SCAN passed a check against 45 measured lines in semiconductors, with none in an oxide. It found no mode for one. Its harmonic values of the rest were 2.0% off on average and 9% at worst, and its changes between defects in one host were 8% off, with the right sign in 269 of the 270 that were over 3%. HSE06 was about 2% off, and PBEsol and RPBE 3 to 4% too low."], "members": [{"member": "Al_Zn–v_Zn(-1)", "note": "In r²SCAN it lies 36% above the host's phonon bands. The light atom with the largest share is Al (60%), which is nearest to S at 2.21 Å and S at 2.29 Å.", "r²SCAN": 476.0, "HSE06": 483.0, "PBEsol": 459.0, "RPBE": 473.0}, {"member": "Al_Zn–Na_Zn(0)", "note": "In r²SCAN it lies 34% above the host's phonon bands. The light atom with the largest share is Al (59%), which is nearest to S at 2.22 Å and S at 2.27 Å.", "r²SCAN": 469.0, "HSE06": 476.0, "PBEsol": 454.0, "RPBE": 470.0}], "agreement": {"margin": 10.0, "all methods": {"on_each_member's_sign": {"agree": 2, "disagree": 0}, "on_each_pair's_order": {"agree": 0, "disagree": 0, "too_close_to_tell": 1}}, "HSE06 against r²SCAN": {"on_each_member's_sign": {"agree": 2, "disagree": 0}, "on_each_pair's_order": {"agree": 0, "disagree": 0, "too_close_to_tell": 1}, "mean_difference": 7.0, "mean_absolute_difference_as_percent_of_the_mean_size": 1.5, "mean_absolute_difference_in_changes_between_members_as_percent_of_their_mean_size": null}, "PBEsol against r²SCAN": {"on_each_member's_sign": {"agree": 2, "disagree": 0}, "on_each_pair's_order": {"agree": 0, "disagree": 0, "too_close_to_tell": 1}, "mean_difference": -16.0, "mean_absolute_difference_as_percent_of_the_mean_size": 3.4, "mean_absolute_difference_in_changes_between_members_as_percent_of_their_mean_size": null}, "RPBE against r²SCAN": {"on_each_member's_sign": {"agree": 2, "disagree": 0}, "on_each_pair's_order": {"agree": 0, "disagree": 0, "too_close_to_tell": 1}, "mean_difference": -1.0, "mean_absolute_difference_as_percent_of_the_mean_size": 0.4, "mean_absolute_difference_in_changes_between_members_as_percent_of_their_mean_size": null}}}]}